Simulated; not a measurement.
{"property": "local vibrational modes of a defect", "host": "hexagonal La₂O₃", "formula": "La2O3", "defect": "Ge on a site of La paired with N on a site of O", "symbol": "Ge_La–N_O", "charge": "0", "space_group_of_the_host": "P-3m1", "series": ["Local modes of N on a site of O paired with another defect, in hexagonal La₂O₃", "Local modes of Ge_La–N_O in hexagonal La₂O₃, by charge", "Local modes of Ge_La–N_O(0) across hosts"], "method": "Every value is calculated by DFT, and not measured, in the plane-wave PAW program VASP 6.6.1, and is in the meta-GGA r²SCAN unless it's under another method's name. The cell has 70 sites, on the lattice of r²SCAN in our DFT code, with one mean-value k-point, a cutoff of 500 eV and the PAW files Ge_d, La_GW, N_GW_new and O_GW_new. Each run began with a rough one in PBEsol. The form and spin that it starts from were the lowest at this charge in HSE06, in a search of many sites, shapes and spins in our DFT code, on an earlier build, in which this charge is stable for some Fermi levels. That leaves out states whose carrier spreads into the host's bands. Such a search misses a lower form in about 4% of cases. r²SCAN relaxed that start, and moved the light atom (N#1) by ±0.02 Å along three axes. The other force constants began as the perfect supercell's in r²SCAN, with guessed springs for new bonds. Those that a local mode needs were then calculated, by further moves along it, until at least 95% of it lay along calculated moves. That analysis is by our own code. To compare methods, the screened hybrid HSE06 and the GGAs PBEsol and RPBE were each set to relax the defect in that cell, and to move it there along the highest of those modes, up to three (only the highest of a degenerate set), allowing for a small change in their shape. All keep that one lattice. Each method's own would change its values. There is no dispersion term, spin–orbit coupling, temperature or zero-point expansion of the lattice.", "lab_check": "For modes of heavier atoms, r²SCAN passed a check against 45 measured lines in semiconductors, with none in an oxide. It found no mode for one. Its harmonic values of the rest were 2.0% off on average and 9% at worst, and its changes between defects in one host were 8% off, with the right sign in 269 of the 270 that were over 3%. HSE06 was about 2% off, and PBEsol and RPBE 3 to 4% too low. Over both H and heavier atoms, 45 isotope shifts were 4.6% off. Most of the measured lines were read in abstracts, reviews and tables, and no mode in a gap of the host's bands was among them.", "known_error": "In 95 defects in oxides, nitrides and other crystals with wide gaps, a cell of about twice this size changed local modes by 0.5% on average and 2.6% at most, but for one that relaxed otherwise. A 2×2×2 k-mesh changed those of about 120 defects by 0.2% on average and 3% at most. Harder PAW files at 950 eV changed 115 defects' modes by 0.5% on average and 7% at most. Moving every atom changed three defects' by at most 0.2%. A mode near a band's edge can count as local in one cell and not in another, and one can be missed if it's weakly localised, above all in a gap, or if it lies mostly on a displaced neighbour. Under 1,000 cm⁻¹ HSE06's values, which come from its forces, are now and then rough. ", "definitions": "A local mode here lies outside the perfect crystal's phonon bands (over 1% above their top, or in a gap and 2.5% clear of them), and has at least 30% of its kinetic energy on the light atoms and their neighbours. The defect's other atoms may have modes of their own, which are given apart, and only where they were calculated and lie over 2% above the bands. The point group is that of the atoms within about 3 Å of the defect, to 0.05 Å. Modes that it makes degenerate are given as one, at their mean, since the cell's shape and its k-points can split them, and can lower the point group too. Wavenumbers are harmonic unless they're called anharmonic, and are for each element's commonest isotope. Whether a mode shows in infrared absorption or Raman scattering isn't calculated. A light atom's force constants and own wavenumbers are with every other atom held, along its three principal axes, and aren't lines of a spectrum. Its quartiles are those of the wavenumbers among which its kinetic energy along that axis is shared once all atoms move. Inside the host's bands these are rough, since they rest mostly on the perfect crystal's force constants, and are no sharp lines. A small v is a vacancy.", "structure_in_r²SCAN": {"shape": "One N lies 0.43 Å from a 4-fold site of O, with 1 Ge at 1.79 Å, 3 La at 2.47 to 2.69 Å and 5 O at 2.82 to 3.15 Å. One Ge lies 0.78 Å from a 7-fold site of La, with 1 N at 1.79 Å and 3 O at 1.81 to 1.85 Å. Those two atoms are 1.79 Å apart.", "point_group": "C1, but within 0.15 Å of Cs", "atoms_Å": {"N#1": "0.000 0.000 0.000", "Ge#2": "0.018 1.780 -0.223", "La#3": "-1.936 -1.434 0.539", "La#4": "1.981 -1.415 0.547", "La#5": "0.017 -0.424 -2.653", "O#6": "0.015 1.908 -2.071", "O#7": "1.950 -1.454 -1.879"}, "largest_force_left_eV/Å": 0.008}, "electrons_in_r²SCAN": {"net_spin_μB": 0, "least_gap_within_one_spin_at_the_k_point_eV": 3.55, "energies_of_other_net_spins_above_it_unrelaxed_eV": {"2 μB": 3.54}}, "top_of_the_host's_phonon_bands_in_r²SCAN": "552 cm⁻¹, from the force constants of a perfect cell of 120 sites. Those lack the long-range field of the longest longitudinal optical waves, which may lie higher, or in a gap. Without that field a gap among the optical bands can also close, and a mode in it then isn't listed.", "local_modes": [{"r²SCAN_wavenumber_cm⁻¹": 767, "degeneracy": 1, "lies": "39% above the host's phonon bands", "motion": "It mainly stretches Ge#2–N#1.", "shares_of_its_kinetic_energy": {"N#1": 0.85, "Ge#2": 0.07, "O#6": 0.04}, "moves_for_a_longest_of_1": {"N#1": "-0.02 -0.98 0.18", "Ge#2": "0.00 0.13 0.00", "O#6": "0.00 0.05 -0.19"}, "changes_of_bonds_with_those_moves": {"N#1–Ge#2": 1.12, "N#1–La#3": -0.63, "N#1–La#4": -0.59, "N#1–O#6": 0.97, "N#1–O#7": -0.37}, "direction_of_N#1's_move": "80° from the c axis", "isotopes_in_r²SCAN": [{"change": "¹⁵N in place of ¹⁴N at N#1", "wavenumber_cm⁻¹": 745, "shift_cm⁻¹": -22.0}], "by_method_cm⁻¹": {"r²SCAN": 767, "HSE06": 776, "PBEsol": 740, "RPBE": 740}, "methods'_range_as_%_of_their_mean": 4.7}, {"r²SCAN_wavenumber_cm⁻¹": 570, "degeneracy": 1, "lies": "3% above the host's phonon bands, but so near them that the longest longitudinal optical waves, which the cell lacks, may reach it", "motion": "It's mostly a motion of other atoms, with under a tenth of its kinetic energy on N#1.", "shares_of_its_kinetic_energy": {"O#6": 0.45, "Ge#2": 0.08}, "moves_for_a_longest_of_1": {"N#1": "0.00 0.14 -0.02", "Ge#2": "-0.01 0.03 0.19", "O#6": "0.00 0.23 -0.97", "O#7": "-0.07 0.10 -0.09"}, "changes_of_bonds_with_those_moves": {"N#1–Ge#2": -0.14, "N#1–O#6": 0.76}, "isotopes_in_r²SCAN": [{"change": "¹⁸O in place of ¹⁶O at O#6", "no_value": "It then mixes with other modes, or no longer counts as local."}], "by_method_cm⁻¹": {"r²SCAN": 570, "HSE06": 577, "PBEsol": 548, "RPBE": 545}, "methods'_range_as_%_of_their_mean": 5.7}], "modes_above_the_bands_on_the_defect's_other_atoms": [{"r²SCAN_wavenumber_cm⁻¹": 656, "atom_with_the_largest_share": "O (36%), 3.1 Å from the nearest light atom, with Ge at 1.81 Å, La at 2.53 Å, La at 2.61 Å, O at 2.71 Å, La at 2.79 Å, O at 3.02 Å, O at 3.06 Å, O at 3.11 Å, O at 3.14 Å and N at 3.14 Å"}, {"r²SCAN_wavenumber_cm⁻¹": 617, "atom_with_the_largest_share": "O (38%), 3.1 Å from the nearest light atom, with Ge at 1.81 Å, La at 2.55 Å, La at 2.57 Å, O at 2.70 Å, La at 2.79 Å, O at 3.02 Å, O at 3.10 Å, O at 3.12 Å, N at 3.14 Å and O at 3.14 Å"}], "light_atoms_in_r²SCAN": [{"atom": "N#1", "neighbours_Å": {"Ge#2": 1.794, "La#3": 2.469, "La#4": 2.495, "La#5": 2.687, "O#6": 2.816, "O#7": 3.073}, "principal_axes": [{"axis": "0.02 0.98 -0.18", "force_constant_eV/Å²": 26.8, "own_wavenumber_cm⁻¹": 721, "quartiles_cm⁻¹": [770, 770, 770]}, {"axis": "1.00 -0.03 -0.06", "force_constant_eV/Å²": 7.67, "own_wavenumber_cm⁻¹": 386, "quartiles_cm⁻¹": [320, 380, 480]}, {"axis": "-0.06 -0.17 -0.98", "force_constant_eV/Å²": 5.3, "own_wavenumber_cm⁻¹": 321, "quartiles_cm⁻¹": [230, 290, 390]}]}], "bonds_by_method_Å": {"N#1–Ge#2": {"r²SCAN": 1.794, "HSE06": 1.79, "PBEsol": 1.802, "RPBE": 1.806}}, "host_crystal": {"primitive_cell_Å": ["3.9352 0.0000 0.0000", "-1.9676 3.4080 0.0000", "0.0000 0.0000 6.1270"], "supercell_matrices": {"70 sites": [[2, -1, 0], [-1, -3, -1], [1, 3, -1]]}}, "run_times": ["r²SCAN relaxation, force constants and local modes, in VASP, in the small cell (70 atoms): 7,619 s on 16 vCPUs (AMD EPYC).", "HSE06 relaxation and displacements, in VASP, in the small cell (70 atoms): 5,696 s on 32 vCPUs (AMD EPYC).", "PBEsol relaxation and displacements, in VASP, in the small cell (70 atoms): 2,216 s on 16 vCPUs (Intel Xeon).", "RPBE relaxation and displacements, in VASP, in the small cell (70 atoms): 2,348 s on 16 vCPUs (Intel Xeon).", "r²SCAN single point at another spin, in VASP, in the small cell (70 atoms): 677 s on 16 vCPUs (AMD EPYC)."]}